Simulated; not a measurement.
{"series": "Reactions of CoCp2, by its Co–Cp, at models of a dielectric's sites", "what_changes": "the site", "about": "These values are gathered from the members' own records, and the series may have further members that aren't given here. A pair of members is compared in the methods that have both. The methods disagree on it if two put it in opposite orders, each by more than any stated margin, and it's otherwise too close to tell if one is within that margin. Signs are counted likewise. A percentage is null where the mean size is within the margin. Agreement between methods doesn't show that they're right.", "quantities": [{"quantity": "the reaction's enthalpy at 298 K, in kJ/mol", "methods_and_checks": ["Single points in def2-TZVPD in PySCF, on ωB97X-D3(BJ) structures (or in a few cases ωB97X-V's) that the learned potential OrbMol-v2 proposed, with harmonic thermal terms. Each is one reaction of free molecules in the gas, which was listed by rule, and the pair may react faster in another way. Against measurements on small molecules, ωB97M-V missed three of our five marks. Its reaction enthalpies are off by 7 kJ/mol on average (8%) in 27 cases with no transition metal, which passed, and by 20 (24%) in 14 with one, which missed. Its 16 rates of abstraction are off threefold on average, which passed. Its 12 other rates are off twentyfold, and their changes between like cases by 106%, which missed. The worst are its only two of transition metals: Ti(NMe2)4 with NH3 is ten million times too slow, for no known reason, and Fe(CO)4 with H2, which changes spin, 20,000 times too fast. Its 20 activation energies are off by 7 kJ/mol (42%), which missed. In that order CCSD(T), which lacks that Ti case, is off by 6%, 16%, elevenfold, eightfold and 21%. Four more cases have no calculated rate. Nearly all the rates are of silanes and germanes, and none is of Mo, W, Ru, Rh or Ir, nor of an exchange between centres, a silylation, an addition to an oxo or a transfer of O. The second reactant is a small molecule that stands for one site of a surface, and its other groups only cap the bonds that would go on into the solid. It's free in the gas, so it lacks the solid's stiffness, crowding and neighbouring sites, and a cap that bends round and binds can set a value or a trend. Each molecule is taken as a monomer, though some dimerise, as many of Al's do. No site's model was checked against a measurement on a surface. So a small difference between two sites may be chance."], "members": [{"member": "a chloride (silica, as SiCl(OSiH3)3), at its Si–Cl: CoCp2 + SiCl(OSiH3)3 → CoCpCl + Si(OSiH3)3(cyclo[CHCHCHCHCH]) (Cp is cyclopentadienyl, C5H5) (CoCpCl as a quartet)", "note": "Its own record has doubts.", "ωB97M-V": 60.4, "PW6B95-D3(BJ)": 73.1, "PBE0-D3(BJ)": 58.3, "r²SCAN-D4": 110.9}, {"member": "a fluoride (silica, as SiF(OSiH3)3), at its Si–F: CoCp2 + SiF(OSiH3)3 → CoCpF + Si(OSiH3)3(cyclo[CHCHCHCHCH]) (Cp is cyclopentadienyl, C5H5) (CoCpF as a quartet)", "note": "Its own record has doubts.", "ωB97M-V": 170.8, "PW6B95-D3(BJ)": 186.4, "PBE0-D3(BJ)": 168.0, "r²SCAN-D4": 223.7}, {"member": "a hydride (silica, as SiH(OSiH3)3), at its Si–H: CoCp2 + SiH(OSiH3)3 → CoHCp + Si(OSiH3)3(cyclo[CHCHCHCHCH]) (Cp is cyclopentadienyl, C5H5) (CoHCp as a quartet)", "note": "Its own record has doubts.", "ωB97M-V": 122.9, "PW6B95-D3(BJ)": 141.1, "PBE0-D3(BJ)": 119.9, "r²SCAN-D4": 172.2}, {"member": "a hydride on nitride (silicon nitride, as SiH(NH2)3), at its Si–H: CoCp2 + SiH(NH2)3 → CoHCp + Si(NH2)3(cyclo[CHCHCHCHCH]) (Cp is cyclopentadienyl, C5H5) (CoHCp as a quartet)", "note": "Its own record has doubts.", "ωB97M-V": 133.4, "PW6B95-D3(BJ)": 151.9, "PBE0-D3(BJ)": 130.1, "r²SCAN-D4": 182.2}, {"member": "a lone silanol (silica, as Si(OH)(OSiH3)3), at its Si–OH: CoCp2 + Si(OH)(OSiH3)3 → CoCp(OH) + Si(OSiH3)3(cyclo[CHCHCHCHCH]) (Cp is cyclopentadienyl, C5H5) (CoCp(OH) as a quartet)", "note": "Its own record has doubts.", "ωB97M-V": 171.4, "PW6B95-D3(BJ)": 183.8, "PBE0-D3(BJ)": 166.3, "r²SCAN-D4": 218.2}, {"member": "a methoxy group (silica, as Si(OCH3)(OSiH3)3), at its Si–OCH3: CoCp2 + Si(OCH3)(OSiH3)3 → Co(CH3O)Cp + Si(OSiH3)3(cyclo[CHCHCHCHCH]) (Cp is cyclopentadienyl, C5H5) (Co(CH3O)Cp as a quartet)", "note": "Its own record has doubts.", "ωB97M-V": 172.9, "PW6B95-D3(BJ)": 182.4, "PBE0-D3(BJ)": 164.7, "r²SCAN-D4": 212.3}, {"member": "a methyl (a low-k SiOCH, as Si(CH3)(OSiH3)3), at its Si–CH3: CoCp2 + Si(CH3)(OSiH3)3 → Co(CH3)Cp + Si(OSiH3)3(cyclo[CHCHCHCHCH]) (Cp is cyclopentadienyl, C5H5) (Co(CH3)Cp as a quartet)", "note": "Its own record has doubts.", "ωB97M-V": 159.7, "PW6B95-D3(BJ)": 174.7, "PBE0-D3(BJ)": 156.2, "r²SCAN-D4": 207.2}, {"member": "a phenolic hydroxyl (an oxidised carbon mask, or a resist, as C6H5OH), at its H–OC6H5: CoCp2 + C6H5OH → Co(OC6H5)Cp + CpH (Cp is cyclopentadienyl, C5H5) (Co(OC6H5)Cp as a quartet)", "note": "Its own record has doubts.", "ωB97M-V": 70.5, "PW6B95-D3(BJ)": 81.8, "PBE0-D3(BJ)": 70.2, "r²SCAN-D4": 110.0}, {"member": "a silanol on nitride (silicon nitride, as Si(OH)(NH2)3), at its H–OSi(NH2)3: CoCp2 + Si(OH)(NH2)3 → Co(OSi(NH2)3)Cp + CpH (Cp is cyclopentadienyl, C5H5) (Co(OSi(NH2)3)Cp as a quartet)", "note": "In the product the new group has bent back and binds the metal again (Co–N 2.15 Å, order 0.41), which lowers its enthalpy and entropy. A surface may not allow that, unless it's by a neighbouring group of the site itself. Its own record has other doubts.", "ωB97M-V": 42.9, "PW6B95-D3(BJ)": 55.5, "PBE0-D3(BJ)": 45.1, "r²SCAN-D4": 90.7}, {"member": "a silanol, in a model with no Si–H (silica, as Si(OH)4), at its H–OSi(OH)3: CoCp2 + Si(OH)4 → Co(OSi(OH)3)Cp + CpH (Cp is cyclopentadienyl, C5H5) (Co(OSi(OH)3)Cp as a quartet)", "note": "In the product the new group has bent back and binds the metal again (Co–O 2.21 Å, order 0.22), which lowers its enthalpy and entropy. A surface may not allow that, unless it's by a neighbouring group of the site itself. Its own record has other doubts.", "ωB97M-V": 52.8, "PW6B95-D3(BJ)": 65.8, "PBE0-D3(BJ)": 58.6, "r²SCAN-D4": 104.3}, {"member": "an amino group (silicon nitride, as Si(NH2)4), at its H–NHSi(NH2)3: CoCp2 + Si(NH2)4 → Co(NHSi(NH2)3)Cp + CpH (Cp is cyclopentadienyl, C5H5) (Co(NHSi(NH2)3)Cp as a quartet)", "note": "In the product the new group has bent back and binds the metal again (Co–N 2.18 Å, order 0.38), which lowers its enthalpy and entropy. A surface may not allow that, unless it's by a neighbouring group of the site itself. Its own record has other doubts.", "ωB97M-V": 70.9, "PW6B95-D3(BJ)": 83.8, "PBE0-D3(BJ)": 71.3, "r²SCAN-D4": 120.1}, {"member": "an amino group (silicon nitride, as Si(NH2)4), at its Si–NH2: CoCp2 + Si(NH2)4 → Co(NH2)Cp + Si(NH2)3(cyclo[CHCHCHCHCH]) (Cp is cyclopentadienyl, C5H5) (Co(NH2)Cp as a quartet)", "note": "Its own record has doubts.", "ωB97M-V": 169.2, "PW6B95-D3(BJ)": 180.7, "PBE0-D3(BJ)": 161.0, "r²SCAN-D4": 206.9}, {"member": "an amino group on oxide (silicon oxynitride, as Si(NH2)(OSiH3)3), at its Si–NH2: CoCp2 + Si(NH2)(OSiH3)3 → Co(NH2)Cp + Si(OSiH3)3(cyclo[CHCHCHCHCH]) (Cp is cyclopentadienyl, C5H5) (Co(NH2)Cp as a quartet)", "note": "Its own record has doubts.", "ωB97M-V": 158.6, "PW6B95-D3(BJ)": 168.6, "PBE0-D3(BJ)": 151.4, "r²SCAN-D4": 197.9}, {"member": "an oxygen vacancy, which is an Si–Si bond (silica, as Si(OH)3(Si(OH)3)), at its Si–Si(OH)3: CoCp2 + Si(OH)3(Si(OH)3) → Co(Si(OH)3)Cp + Si(OH)3(cyclo[CHCHCHCHCH]) (Cp is cyclopentadienyl, C5H5) (Co(Si(OH)3)Cp as a quartet)", "note": "Its own record has doubts.", "ωB97M-V": 102.0, "PW6B95-D3(BJ)": 122.3, "PBE0-D3(BJ)": 103.4, "r²SCAN-D4": 150.6}], "agreement": {"margin": 4.0, "all methods": {"on_each_member's_sign": {"agree": 14, "disagree": 0}, "on_each_pair's_order": {"agree": 80, "disagree": 0, "too_close_to_tell": 11}}, "PW6B95-D3(BJ) against ωB97M-V": {"on_each_member's_sign": {"agree": 14, "disagree": 0}, "on_each_pair's_order": {"agree": 83, "disagree": 0, "too_close_to_tell": 8}, "mean_difference": 13.8, "mean_absolute_difference_as_percent_of_the_mean_size": 11.7, "mean_absolute_difference_in_changes_between_members_as_percent_of_their_mean_size": 6.4}, "PBE0-D3(BJ) against ωB97M-V": {"on_each_member's_sign": {"agree": 14, "disagree": 0}, "on_each_pair's_order": {"agree": 82, "disagree": 0, "too_close_to_tell": 9}, "mean_difference": -2.42, "mean_absolute_difference_as_percent_of_the_mean_size": 3.2, "mean_absolute_difference_in_changes_between_members_as_percent_of_their_mean_size": 8.1}, "r²SCAN-D4 against ωB97M-V": {"on_each_member's_sign": {"agree": 14, "disagree": 0}, "on_each_pair's_order": {"agree": 81, "disagree": 0, "too_close_to_tell": 10}, "mean_difference": 46.3, "mean_absolute_difference_as_percent_of_the_mean_size": 39.1, "mean_absolute_difference_in_changes_between_members_as_percent_of_their_mean_size": 9.7}}}, {"quantity": "the enthalpy of the fastest path's highest saddle over the free reactants at 298 K, in kJ/mol", "methods_and_checks": ["Single points in def2-TZVPD in PySCF, on ωB97X-D3(BJ) structures (or in a few cases ωB97X-V's) that the learned potential OrbMol-v2 proposed, with harmonic thermal terms. Each is one reaction of free molecules in the gas, which was listed by rule, and the pair may react faster in another way. Against measurements on small molecules, ωB97M-V missed three of our five marks. Its reaction enthalpies are off by 7 kJ/mol on average (8%) in 27 cases with no transition metal, which passed, and by 20 (24%) in 14 with one, which missed. Its 16 rates of abstraction are off threefold on average, which passed. Its 12 other rates are off twentyfold, and their changes between like cases by 106%, which missed. The worst are its only two of transition metals: Ti(NMe2)4 with NH3 is ten million times too slow, for no known reason, and Fe(CO)4 with H2, which changes spin, 20,000 times too fast. Its 20 activation energies are off by 7 kJ/mol (42%), which missed. In that order CCSD(T), which lacks that Ti case, is off by 6%, 16%, elevenfold, eightfold and 21%. Four more cases have no calculated rate. Nearly all the rates are of silanes and germanes, and none is of Mo, W, Ru, Rh or Ir, nor of an exchange between centres, a silylation, an addition to an oxo or a transfer of O. The second reactant is a small molecule that stands for one site of a surface, and its other groups only cap the bonds that would go on into the solid. It's free in the gas, so it lacks the solid's stiffness, crowding and neighbouring sites, and a cap that bends round and binds can set a value or a trend. Each molecule is taken as a monomer, though some dimerise, as many of Al's do. No site's model was checked against a measurement on a surface. So a small difference between two sites may be chance."]}]}